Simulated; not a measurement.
{"material": "R32 Ni₃Se₂(01-12) on R-3c AlF₃(10-14)", "family": "metals on semiconductors and insulators", "design": {"substrate": "AlF3", "film": "Ni3Se2", "fit": 1}, "method": "One abrupt interface between two stoichiometric slabs in vacuum, at 0 K, with the film strained to the substrate. Indices are on the axes of each space group's standard setting. Each crystal was relaxed beforehand in r²SCAN+rVV10 in VASP. The learned potential PET-MAD ranked its faces and endings, and with D3 chose the arrangement, and but for magnetic metals and some other magnets set the film's thinning and inner displacements and each slab's far face, which DFT holds as they are. r²SCAN+rVV10 in our DFT code (PAW, 480 eV, dipole correction) relaxed up to 6 Å on each side of the interface, and the same atoms of each slab alone, for up to three pairs of endings. The values are those of the pair with the highest work of separation less the cost of its two cuts, which is the potential's less what the bare slabs gain in DFT. Band edges are those of the unstrained bulk crystals in HSE06, plus any spin–orbit shift from r²SCAN in VASP, lined up by the atoms' potentials in each slab's middle, and followed to the interface along any field there.", "check_against_measurements": {"summary": "The barriers were compared with published measurements on 249 pairs, whatever face was measured and with a pair's two barriers related by its measured gap, and were 0.45 eV off for electrons and 0.53 for holes (root mean square), with the largest misses on wide gaps. Their differences between two substrates under one metal beat predicting none, though for electrons only narrowly without the gaps of over 5 eV, but those between two metals on one substrate didn't: they were 0.44 eV off against 0.38, though 70% of those measured at 0.2 eV or more had the right sign. The works were compared with those of 62 pairs, mostly from liquid drops on ceramics or glass and then raised by 28% (the median by which the solid metals' calculated surface energies exceed their liquids' measured surface tensions), and were 0.76 J/m² too high on average, most of all on nitrides, SiC and diamond, and their differences were worse than predicting none (1.04 against 0.54 J/m²). The dipole is unchecked. Where two metals' barriers were calculated to differ by 0.65 eV or more, the measured difference was typically a third of that, so a ranking of metals is the calculation's, and may not hold in real contacts. The 25 electron barriers that were calculated at 0.6 eV or less, with 1.5 eV or more for holes, were 0.5 eV too low on average. About a fifth of the library was added after this comparison: most of its magnets, ordered alloys and semimetals, every crystal of over 24 atoms, and those with Pr, Nd or a noble gas. Eleven electron barriers with those metals, seven of them Cr's, were then 0.77 eV off, or 0.43 without Cr on BN, which was 2.2 eV too low. Three more were stopped unfinished.", "properties": {"electron barrier": {"bar": "missed, with an error in a change of substrate of 0.63 eV, against a bar of 0.40 and 1.31 for predicting no change", "least_change_taken_as_resolved": "0.65 eV"}, "hole barrier": {"bar": "missed, with an error in a change of substrate of 0.80 eV, against a bar of 0.40 and 1.71 for predicting no change", "least_change_taken_as_resolved": "0.8 eV"}}, "failed": {"a barrier's change between two metals on one substrate": "an error of 0.44 eV, against a bar of 0.40 and 0.38 for predicting no change", "work of separation": "an error in a change of 1.04 J/m², against a bar of 0.45 and 0.54 for predicting no change"}}, "known_limit": "Against measurements of liquid metals on crystals with a gap, this method's works of separation did worse than predicting no change. They are those of ideal, clean faces, and can be many times the measured ones, above all on diamond, SiC and nitrides. Our DFT code often warns that a k-mesh, which is shifted off Γ, lacks the crystal's symmetry. For 107 bulk crystals with that warning, the HSE06 gaps were within 0.1 eV of VASP's. Its effect on the slabs is untested.", "warnings": ["Nothing tests how far the two crystals would react in time, or whether this interface could be grown. Other faces, endings or oxygen contents can give very different values."], "caution": "Some of these results are doubtful; see the notes after them.", "substrate": {"formula": "AlF3", "space_group": "R-3c", "lattice_lengths_A": [4.795, 4.795, 12.48], "face": "(10-14)", "cells_in_the_ending": 1, "outer_planes_before_relaxing": "F₂, Al₂F₂ at 1.0 Å, F₂ at 2.0 Å, F₂ at 2.5 Å", "on_the_relaxed_bare_face": "each element's outermost atom lies at a depth of 0.0 Å for F and 1.5 Å for Al", "hse06_gap_eV": 10.75, "r2scan_rvv10_gap_without_spin_orbit_coupling_eV": 9.22, "spin_orbit_coupling_included": false, "bare_ionisation_energy_eV": 14.02, "bare_electron_affinity_eV": 3.27}, "film": {"formula": "Ni3Se2", "space_group": "R32", "lattice_lengths_A": [5.96, 5.96, 7.173], "face": "(01-12)", "cells_in_the_ending": 1, "outer_planes_before_relaxing": "Se, Ni at 0.8 Å, Ni at 1.5 Å, Ni at 2.3 Å (the cut goes through a plane of Se₂, and leaves it partly filled, with Se)", "on_the_relaxed_bare_face": "each element's outermost atom lies at a depth of 0.0 Å for Se and 0.8 Å for Ni", "note": "The lattice lengths are the unstrained crystal's, and the bare levels the strained film's.", "bare_work_function_eV": 4.9}, "fit": "4 cells of Ni₃Se₂(01-12) on 3 of AlF₃(10-14), with [01-1-1] along [3-2-1-1], in 99.6 Å² and 272 atoms; the film is strained by +1.1% and −1.3% in the plane and +0.2% along its normal", "values": {"electron_barrier_eV": 3.5, "hole_barrier_eV": 7.25, "work_of_separation_J_per_m2": 0.48, "shortest_distance_across_A": 1.99, "interface_dipole_eV": -1.87}, "standard_errors": {}, "definitions": {"electron_barrier_eV": "The substrate's conduction edge less the Fermi level.", "hole_barrier_eV": "The Fermi level less the substrate's valence edge.", "work_of_separation_J_per_m2": "The energy to part the interface into two relaxed slabs, with the film still strained.", "shortest_distance_across_A": "The shortest distance between an atom of the substrate and one of the film.", "interface_dipole_eV": "How far joining raises the film's levels against the substrate's, from where a common vacuum level puts them."}, "search": ["the learned potential PET-MAD, with D3's dispersion, relaxed 48 placings of 3 pairs of endings, and has a work of separation of 0.56 J/m² for this one", "AlF₃ ends, before relaxing and in one cell of its face, in F₂, Al₂F₂ at 1.0 Å, F₂ at 2.0 Å, F₂ at 2.5 Å", "Ni₃Se₂ ends, before relaxing and in one cell of its face, in Se, Ni at 0.8 Å, Ni at 1.5 Å, Ni at 2.3 Å (the cut goes through a plane of Se₂, and leaves it partly filled, with Se)", "Ni₃Se₂ is chiral, and the search may have laid it in either hand"], "other_endings": ["in the same DFT with AlF₃ ending in F, F at 0.5 Å, Al₂F₂ at 1.5 Å, F₂ at 2.5 Å (the cut goes through a plane of F₂, and leaves it partly filled, with F), which ranks 0.03 J/m² behind: electron barrier 3.55 eV, hole barrier 7.19 eV, dipole −1.92 eV and work of separation 0.46 J/m², with a bare ionisation energy of 14.01 eV for AlF₃ and Ni–F nearest across (its joined cell's furthest atom, of F, moved 2.88 Å; less sure, for a rearranged joined cell and a rearranged bare slab)", "in the same DFT with AlF₃ ending in F₂, Al₂F₂ at 1.5 Å, F₂ at 2.5 Å, F₂ at 3.0 Å, which ranks 0.34 J/m² behind: electron barrier 1.95 eV, hole barrier 8.80 eV, dipole −0.34 eV and work of separation 0.15 J/m², with a bare ionisation energy of 14.04 eV for AlF₃ and Se–F nearest across (its joined cell's furthest atom, of F, moved 2.25 Å; less sure, for a rearranged joined cell and a rearranged bare slab)"], "bonding": "shortest distance across 1.99 Å (Ni–F, the film's atom first); contacts within 1.17 times their covalent radii and 0.7 Å of both atoms' shortest: Ni–F 3.0 per nm² at 1.99–2.10 Å, Se–Al 3.0 per nm² at 2.50–2.73 Å", "structure": {"cell_A": [[4.795, 6.925, 0.0], [-9.59, 6.925, 0.0], [0.0, 0.0, 46.08]], "symbols": "F F Al Al F F F F F F Al Al F F F F F F Al Al F F F F F F Al Al F F F F F F Al Al F F F F F F Al Al F F F F F F Al Al F F F F F F Al Al F F F F F F Al Al F F F F F F Al Al F F F F F F Al Al F F F F F F Al Al F F F F F F Al Al F F F F F F Al Al F F F F F F Al Al F F F F F F Al Al F F F F F F Al Al F F F F F F Al Al F F F F F F Al Al F F F F F F Al Al F F F F F F Al Al F F F F F F Al Al F F F F F F Al Al F F F F F F Al Al F F F F Se Ni Ni Ni Se Se Ni Ni Ni Se Se Ni Ni Ni Se Se Ni Ni Ni Se Se Ni Ni Ni Se Se Ni Ni Ni Se Se Ni Ni Ni Se Se Ni Ni Ni Se Se Ni Ni Ni Se Se Ni Ni Ni Se Se Ni Ni Ni Se Se Ni Ni Ni Se Se Ni Ni Ni Se Se Ni Ni Ni Se Se Ni Ni Ni Se Se Ni Ni Ni Se", "substrate_atoms": 192, "positions_from_the_learned_potential_A": [[-6.47, 4.71, 6.68], [-3.16, 8.19, 6.7], [-2.44, 7.96, 8.17], [-2.36, 11.42, 8.17], [-1.9, 9.68, 8.27], [-7.68, 6.22, 8.27], [-3.87, 11.0, 9.03], [-0.92, 7.55, 9.03], [-3.39, 8.26, 9.64], [-6.2, 4.8, 9.63], [-4.77, 4.33, 10.6], [-0.02, 7.79, 10.6], [-4.29, 13.0, 10.62], [-0.5, 9.53, 10.62], [-1.47, 7.37, 11.56], [-3.32, 10.84, 11.57], [-5.73, 4.59, 12.11], [-3.86, 8.05, 12.12], [-2.4, 7.64, 13.09], [-2.4, 11.1, 13.09], [-1.91, 9.37, 13.09], [-7.68, 5.91, 13.09], [-3.84, 10.69, 14.09], [-0.96, 7.23, 14.09], [-3.35, 7.9, 14.59], [-1.44, 11.37, 14.59], [-4.8, 4.03, 15.59], [0.0, 7.5, 15.59], [-4.31, 12.69, 15.59], [-0.48, 9.23, 15.59], [-1.44, 7.09, 16.58], [-3.35, 10.55, 16.58], [-5.75, 4.3, 17.09], [-3.84, 7.76, 17.09], [-2.4, 7.35, 18.08], [-2.4, 10.82, 18.08], [-1.91, 9.08, 18.08], [-7.68, 5.62, 18.08], [-3.84, 10.41, 19.08], [-0.96, 6.95, 19.08], [-3.35, 7.62, 19.58], [-1.44, 11.08, 19.58], [-4.8, 3.75, 20.58], [0.0, 7.21, 20.58], [-4.31, 12.4, 20.58], [-0.48, 8.94, 20.58], [-6.2, 6.79, 21.62], [-3.3, 10.25, 21.46], [-0.93, 10.97, 22.09], [-3.84, 7.48, 22.1], [-2.38, 7.08, 23.04], [-2.41, 10.53, 22.96], [-1.87, 8.81, 23.05], [-2.91, 12.27, 23.02], [-3.91, 10.06, 23.79], [-5.83, 6.63, 24.23], [-3.32, 7.35, 24.58], [-1.55, 10.86, 24.52], [-0.24, 10.46, 25.58], [-4.69, 7.02, 25.6], [-4.18, 12.09, 25.43], [-0.51, 8.7, 25.54], [-4.38, 7.19, 27.26], [-3.22, 9.74, 26.2], [3.12, 4.71, 6.68], [-7.95, 8.19, 6.7], [-7.24, 7.96, 8.17], [2.44, 4.5, 8.17], [-6.69, 9.68, 8.27], [1.91, 6.22, 8.27], [0.92, 4.08, 9.03], [-5.72, 7.55, 9.03], [-8.19, 8.26, 9.64], [-6.2, 11.72, 9.63], [-4.77, 11.26, 10.6], [-4.82, 7.79, 10.6], [0.5, 6.07, 10.62], [-5.3, 9.53, 10.62], [-6.27, 7.37, 11.56], [1.47, 3.91, 11.57], [-5.73, 11.52, 12.11], [-8.66, 8.05, 12.12], [-7.19, 7.64, 13.09], [2.4, 4.18, 13.09], [-6.71, 9.37, 13.09], [1.91, 5.91, 13.09], [0.96, 3.77, 14.09], [-5.75, 7.23, 14.09], [-8.15, 7.9, 14.59], [-6.24, 11.37, 14.59], [-4.8, 10.96, 15.59], [-4.8, 7.5, 15.59], [0.48, 5.76, 15.59], [-5.28, 9.23, 15.59], [-6.24, 7.09, 16.58], [1.44, 3.63, 16.58], [-5.75, 11.22, 17.09], [-8.63, 7.76, 17.09], [-7.19, 7.35, 18.08], [2.4, 3.89, 18.08], [-6.71, 9.08, 18.08], [1.91, 5.62, 18.08], [0.96, 3.48, 19.08], [-5.75, 6.95, 19.08], [-8.15, 7.62, 19.58], [-6.24, 11.08, 19.58], [-4.8, 10.67, 20.58], [-4.8, 7.21, 20.58], [0.48, 5.48, 20.58], [-5.28, 8.94, 20.58], [3.35, 6.82, 21.63], [1.42, 3.34, 21.64], [-5.74, 10.96, 22.09], [-8.62, 7.5, 22.08], [-7.19, 7.07, 23.07], [2.44, 3.61, 23.1], [-6.68, 8.8, 23.09], [1.89, 5.32, 23.12], [1.07, 3.16, 24.21], [3.78, 6.65, 24.14], [-8.18, 7.38, 24.55], [-6.17, 10.82, 24.61], [-4.6, 10.31, 25.4], [-4.76, 13.8, 25.56], [0.39, 5.18, 25.68], [-5.39, 8.65, 25.47], [3.73, 6.49, 26.83], [0.9, 3.23, 27.1], [-1.68, 4.71, 6.68], [1.64, 8.19, 6.7], [2.35, 7.96, 8.17], [-2.36, 4.5, 8.17], [-1.9, 2.76, 8.27], [-2.89, 6.22, 8.27], [-3.87, 4.08, 9.03], [3.87, 7.55, 9.03], [1.4, 8.26, 9.64], [-1.4, 4.8, 9.63], [0.02, 4.33, 10.6], [-0.02, 0.87, 10.6], [-4.29, 6.07, 10.62], [-0.5, 2.61, 10.62], [3.32, 7.37, 11.56], [-3.32, 3.91, 11.57], [-0.93, 4.59, 12.11], [0.93, 8.05, 12.12], [2.4, 7.64, 13.09], [-2.4, 4.18, 13.09], [-1.91, 2.44, 13.09], [-2.88, 5.91, 13.09], [-3.84, 3.77, 14.09], [3.84, 7.23, 14.09], [1.44, 7.9, 14.59], [-1.44, 4.44, 14.59], [0.0, 4.03, 15.59], [-0.0, 0.57, 15.59], [-4.31, 5.76, 15.59], [-0.48, 2.3, 15.59], [3.35, 7.09, 16.58], [-3.35, 3.63, 16.58], [-0.96, 4.3, 17.09], [0.96, 7.76, 17.09], [2.4, 7.35, 18.08], [-2.4, 3.89, 18.08], [-1.91, 2.16, 18.08], [-2.88, 5.62, 18.08], [-3.84, 3.48, 19.08], [3.84, 6.95, 19.08], [1.44, 7.62, 19.58], [-1.44, 4.15, 19.58], [0.0, 3.75, 20.58], [-0.0, 0.29, 20.58], [-4.31, 5.48, 20.58], [-0.48, 2.02, 20.58], [-1.46, 6.78, 21.55], [-3.39, 3.32, 21.66], [-0.97, 3.99, 22.12], [0.93, 7.46, 22.11], [2.35, 7.05, 23.12], [-2.41, 3.61, 23.13], [-1.98, 1.87, 23.17], [-2.88, 5.34, 23.13], [-3.81, 3.28, 24.3], [-0.94, 6.64, 24.02], [1.39, 7.28, 24.67], [-1.4, 3.81, 24.65], [0.05, 3.43, 25.62], [-0.15, 6.92, 25.59], [-4.46, 5.24, 25.7], [-0.45, 1.7, 25.68], [-1.64, 6.52, 26.45], [-0.88, 10.55, 27.19], [-1.49, 10.84, 39.4], [-3.05, 9.37, 38.57], [-2.31, 7.2, 37.72], [-2.23, 11.25, 37.17], [0.72, 8.93, 36.47], [-2.79, 9.07, 36.33], [-1.06, 7.66, 35.65], [-4.66, 8.99, 34.93], [0.14, 9.4, 34.2], [-1.69, 10.67, 33.5], [-0.44, 7.26, 33.41], [-3.46, 9.36, 32.67], [-2.27, 7.26, 31.94], [-2.26, 11.07, 31.21], [0.68, 8.97, 30.63], [-2.86, 8.94, 30.32], [-1.03, 7.68, 29.64], [-7.12, 5.51, 29.15], [0.28, 9.43, 28.35], [0.87, 7.26, 27.9], [3.3, 7.38, 39.4], [1.75, 5.9, 38.57], [2.48, 3.73, 37.72], [2.56, 7.79, 37.17], [-4.08, 12.4, 36.47], [2.0, 5.61, 36.33], [-5.86, 11.12, 35.65], [0.14, 5.53, 34.93], [-4.65, 12.86, 34.2], [3.1, 7.21, 33.5], [-5.24, 10.72, 33.41], [1.32, 5.9, 32.74], [2.5, 3.71, 32.02], [2.5, 7.65, 31.29], [-4.12, 12.34, 30.6], [1.98, 5.5, 30.56], [-5.96, 11.04, 29.9], [-2.31, 1.88, 29.1], [-4.72, 12.69, 28.4], [-5.47, 10.58, 27.75], [-3.89, 7.38, 39.4], [-5.45, 5.9, 38.57], [-4.71, 3.73, 37.72], [-4.63, 7.79, 37.17], [-1.68, 5.47, 36.47], [-5.19, 5.61, 36.33], [-3.46, 4.2, 35.65], [-7.05, 5.53, 34.93], [-2.25, 5.93, 34.2], [-4.09, 7.21, 33.5], [-2.84, 3.8, 33.41], [-5.87, 5.9, 32.68], [-4.67, 3.8, 31.98], [-4.67, 7.62, 31.22], [-1.68, 5.52, 30.51], [-5.23, 5.5, 30.39], [-3.42, 4.2, 29.77], [-4.79, 8.89, 29.09], [-2.01, 5.78, 28.26], [-2.52, 3.62, 27.63], [0.9, 3.92, 39.4], [-0.65, 2.44, 38.57], [0.09, 0.27, 37.72], [0.17, 4.33, 37.17], [-6.47, 8.93, 36.47], [-0.4, 2.15, 36.33], [-8.25, 7.66, 35.65], [-2.26, 2.06, 34.93], [-7.05, 9.4, 34.2], [0.7, 3.74, 33.5], [-7.64, 7.26, 33.41], [-1.07, 2.44, 32.7], [0.11, 0.29, 31.98], [0.11, 4.18, 31.25], [-6.56, 8.85, 30.6], [-0.49, 2.06, 30.42], [-8.39, 7.6, 29.78], [0.22, 5.56, 29.21], [-7.21, 9.25, 28.36], [-7.69, 7.08, 27.59]], "relaxed_positions_A": [[-6.47, 4.71, 6.68], [-3.16, 8.19, 6.7], [-2.44, 7.96, 8.17], [-2.36, 11.42, 8.17], [-1.9, 9.68, 8.27], [-7.68, 6.22, 8.27], [-3.87, 11.0, 9.03], [-0.92, 7.55, 9.03], [-3.39, 8.26, 9.64], [-6.2, 4.8, 9.63], [-4.77, 4.33, 10.6], [-0.02, 7.79, 10.6], [-4.29, 13.0, 10.62], [-0.5, 9.53, 10.62], [-1.47, 7.37, 11.56], [-3.32, 10.84, 11.57], [-5.73, 4.59, 12.11], [-3.86, 8.05, 12.12], [-2.4, 7.64, 13.09], [-2.4, 11.1, 13.09], [-1.91, 9.37, 13.09], [-7.68, 5.91, 13.09], [-3.84, 10.69, 14.09], [-0.96, 7.23, 14.09], [-3.35, 7.9, 14.59], [-1.44, 11.37, 14.59], [-4.8, 4.03, 15.59], [0.0, 7.5, 15.59], [-4.31, 12.69, 15.59], [-0.48, 9.23, 15.59], [-1.44, 7.09, 16.58], [-3.35, 10.55, 16.58], [-5.75, 4.3, 17.09], [-3.84, 7.76, 17.09], [-2.4, 7.35, 18.08], [-2.4, 10.82, 18.08], [-1.91, 9.08, 18.08], [-7.68, 5.62, 18.08], [-3.84, 10.41, 19.08], [-0.96, 6.95, 19.08], [-3.35, 7.62, 19.58], [-1.44, 11.08, 19.58], [-4.8, 3.75, 20.58], [0.0, 7.21, 20.58], [-4.31, 12.4, 20.58], [-0.48, 8.94, 20.58], [-6.21, 6.81, 21.59], [-3.3, 10.26, 21.45], [-0.94, 10.96, 22.07], [-3.84, 7.48, 22.08], [-2.38, 7.08, 23.04], [-2.41, 10.53, 22.98], [-1.89, 8.81, 23.02], [-2.91, 12.27, 23.0], [-3.93, 10.07, 23.77], [-5.82, 6.63, 24.19], [-3.32, 7.35, 24.55], [-1.54, 10.85, 24.5], [-0.22, 10.46, 25.59], [-4.69, 7.03, 25.57], [-4.18, 12.08, 25.41], [-0.49, 8.69, 25.51], [-4.39, 7.2, 27.23], [-3.22, 9.7, 26.12], [3.12, 4.71, 6.68], [-7.95, 8.19, 6.7], [-7.24, 7.96, 8.17], [2.44, 4.5, 8.17], [-6.69, 9.68, 8.27], [1.91, 6.22, 8.27], [0.92, 4.08, 9.03], [-5.72, 7.55, 9.03], [-8.19, 8.26, 9.64], [-6.2, 11.72, 9.63], [-4.77, 11.26, 10.6], [-4.82, 7.79, 10.6], [0.5, 6.07, 10.62], [-5.3, 9.53, 10.62], [-6.27, 7.37, 11.56], [1.47, 3.91, 11.57], [-5.73, 11.52, 12.11], [-8.66, 8.05, 12.12], [-7.19, 7.64, 13.09], [2.4, 4.18, 13.09], [-6.71, 9.37, 13.09], [1.91, 5.91, 13.09], [0.96, 3.77, 14.09], [-5.75, 7.23, 14.09], [-8.15, 7.9, 14.59], [-6.24, 11.37, 14.59], [-4.8, 10.96, 15.59], [-4.8, 7.5, 15.59], [0.48, 5.76, 15.59], [-5.28, 9.23, 15.59], [-6.24, 7.09, 16.58], [1.44, 3.63, 16.58], [-5.75, 11.22, 17.09], [-8.63, 7.76, 17.09], [-7.19, 7.35, 18.08], [2.4, 3.89, 18.08], [-6.71, 9.08, 18.08], [1.91, 5.62, 18.08], [0.96, 3.48, 19.08], [-5.75, 6.95, 19.08], [-8.15, 7.62, 19.58], [-6.24, 11.08, 19.58], [-4.8, 10.67, 20.58], [-4.8, 7.21, 20.58], [0.48, 5.48, 20.58], [-5.28, 8.94, 20.58], [3.35, 6.83, 21.62], [1.42, 3.34, 21.62], [-5.74, 10.95, 22.07], [-8.61, 7.51, 22.06], [-7.19, 7.07, 23.08], [2.44, 3.61, 23.1], [-6.67, 8.8, 23.06], [1.89, 5.32, 23.1], [1.07, 3.16, 24.19], [3.79, 6.66, 24.13], [-8.18, 7.37, 24.54], [-6.17, 10.82, 24.59], [-4.61, 10.3, 25.39], [-4.76, 13.79, 25.56], [0.39, 5.18, 25.62], [-5.39, 8.65, 25.42], [3.71, 6.47, 26.8], [0.86, 3.26, 27.1], [-1.68, 4.71, 6.68], [1.64, 8.19, 6.7], [2.35, 7.96, 8.17], [-2.36, 4.5, 8.17], [-1.9, 2.76, 8.27], [-2.89, 6.22, 8.27], [-3.87, 4.08, 9.03], [3.87, 7.55, 9.03], [1.4, 8.26, 9.64], [-1.4, 4.8, 9.63], [0.02, 4.33, 10.6], [-0.02, 0.87, 10.6], [-4.29, 6.07, 10.62], [-0.5, 2.61, 10.62], [3.32, 7.37, 11.56], [-3.32, 3.91, 11.57], [-0.93, 4.59, 12.11], [0.93, 8.05, 12.12], [2.4, 7.64, 13.09], [-2.4, 4.18, 13.09], [-1.91, 2.44, 13.09], [-2.88, 5.91, 13.09], [-3.84, 3.77, 14.09], [3.84, 7.23, 14.09], [1.44, 7.9, 14.59], [-1.44, 4.44, 14.59], [0.0, 4.03, 15.59], [0.0, 0.57, 15.59], [-4.31, 5.76, 15.59], [-0.48, 2.3, 15.59], [3.35, 7.09, 16.58], [-3.35, 3.63, 16.58], [-0.96, 4.3, 17.09], [0.96, 7.76, 17.09], [2.4, 7.35, 18.08], [-2.4, 3.89, 18.08], [-1.91, 2.16, 18.08], [-2.88, 5.62, 18.08], [-3.84, 3.48, 19.08], [3.84, 6.95, 19.08], [1.44, 7.62, 19.58], [-1.44, 4.15, 19.58], [0.0, 3.75, 20.58], [0.0, 0.29, 20.58], [-4.31, 5.48, 20.58], [-0.48, 2.02, 20.58], [-1.46, 6.78, 21.53], [-3.39, 3.34, 21.64], [-0.97, 3.98, 22.11], [0.93, 7.46, 22.1], [2.35, 7.06, 23.13], [-2.41, 3.61, 23.14], [-1.97, 1.87, 23.16], [-2.88, 5.34, 23.11], [-3.81, 3.29, 24.26], [-0.94, 6.66, 24.01], [1.39, 7.28, 24.65], [-1.39, 3.82, 24.64], [0.06, 3.43, 25.6], [-0.15, 6.92, 25.6], [-4.48, 5.25, 25.65], [-0.42, 1.7, 25.65], [-1.66, 6.48, 26.43], [-0.94, 10.55, 27.15], [-1.53, 10.84, 39.37], [-3.09, 9.36, 38.54], [-2.35, 7.2, 37.69], [-2.27, 11.25, 37.14], [0.68, 8.93, 36.44], [-2.83, 9.07, 36.3], [-1.1, 7.66, 35.62], [-4.7, 8.99, 34.9], [0.1, 9.4, 34.17], [-1.73, 10.67, 33.47], [-0.48, 7.26, 33.38], [-3.5, 9.35, 32.62], [-2.32, 7.25, 31.9], [-2.3, 11.08, 31.19], [0.64, 8.97, 30.63], [-2.89, 8.95, 30.29], [-1.08, 7.65, 29.64], [-7.16, 5.47, 29.12], [0.14, 9.4, 28.42], [0.85, 7.27, 27.87], [3.26, 7.38, 39.37], [1.71, 5.9, 38.54], [2.44, 3.73, 37.69], [2.52, 7.79, 37.14], [-4.12, 12.4, 36.44], [1.96, 5.61, 36.3], [-5.9, 11.12, 35.62], [0.1, 5.53, 34.9], [-4.69, 12.86, 34.17], [3.06, 7.2, 33.47], [-5.28, 10.72, 33.38], [1.28, 5.89, 32.69], [2.45, 3.72, 31.98], [2.47, 7.65, 31.25], [-4.17, 12.33, 30.59], [1.94, 5.5, 30.51], [-5.99, 11.01, 29.86], [-2.36, 1.89, 29.07], [-4.75, 12.68, 28.41], [-5.48, 10.56, 27.72], [-3.93, 7.38, 39.37], [-5.49, 5.9, 38.54], [-4.75, 3.73, 37.69], [-4.67, 7.79, 37.14], [-1.72, 5.47, 36.44], [-5.23, 5.61, 36.3], [-3.5, 4.2, 35.62], [-7.09, 5.53, 34.9], [-2.29, 5.93, 34.17], [-4.13, 7.2, 33.47], [-2.88, 3.8, 33.38], [-5.91, 5.89, 32.64], [-4.72, 3.81, 31.95], [-4.71, 7.62, 31.2], [-1.74, 5.49, 30.51], [-5.27, 5.51, 30.36], [-3.48, 4.17, 29.73], [-4.82, 8.85, 29.07], [-2.04, 5.76, 28.24], [-2.66, 3.62, 27.57], [0.86, 3.92, 39.37], [-0.69, 2.44, 38.54], [0.04, 0.27, 37.69], [0.12, 4.33, 37.14], [-6.52, 8.93, 36.44], [-0.44, 2.15, 36.3], [-8.3, 7.66, 35.62], [-2.3, 2.06, 34.9], [-7.09, 9.4, 34.17], [0.66, 3.74, 33.47], [-7.68, 7.26, 33.38], [-1.11, 2.44, 32.66], [0.06, 0.3, 31.95], [0.07, 4.17, 31.22], [-6.61, 8.84, 30.59], [-0.53, 2.06, 30.38], [-8.43, 7.57, 29.75], [0.16, 5.56, 29.18], [-7.22, 9.23, 28.36], [-7.7, 7.07, 27.56]], "largest_force_eV_per_A": 0.094}, "notes_on_the_results": {"warnings": ["The joined cell has rearranged, moving an atom of F in AlF₃ by 2.5 Å and an atom of Se in Ni₃Se₂ by 1.4 Å, and another search could end elsewhere."]}, "run_times": ["structure search with the learned potential PET-MAD and D3 (272 atoms): 1,927 s on 16 vCPUs (AMD EPYC).", "r²SCAN+rVV10 potentials and edges of a bulk crystal in our DFT code (8 atoms): 9 s on 16 vCPUs (AMD EPYC).", "HSE06 band edges of a bulk crystal in our DFT code (8 atoms): 10 s on 16 vCPUs (Intel Xeon).", "r²SCAN+rVV10 relaxation of a slab in our DFT code, 7 runs (80 to 272 atoms): 152 to 2,453 s each on 16 vCPUs (AMD EPYC, Intel Xeon).", "r²SCAN+rVV10 single point of a slab in our DFT code, 3 runs (272 atoms): 332 to 483 s each on 60 vCPUs (AMD EPYC, Intel Xeon).", "r²SCAN+rVV10 single point of a slab in our DFT code, 4 runs (80 to 192 atoms): 224 to 294 s each on 16 vCPUs (Intel Xeon)."]}